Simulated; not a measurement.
{"material": "R-3m Bi₂Te₃(0001) on I-42d AgInTe₂(110)", "family": "junctions of semiconductors and insulators", "design": {"substrate": "AgInTe2", "film": "Bi2Te3", "fit": 1}, "method": "One abrupt interface between two stoichiometric slabs in vacuum, at 0 K, with the film strained to the substrate. Indices are on the axes of each space group's standard setting. Each crystal was relaxed beforehand in r²SCAN+rVV10 in VASP. The learned potential PET-MAD ranked its faces and endings, and with D3 chose the arrangement, and but for magnetic metals and some other magnets set the film's thinning and inner displacements and each slab's far face, which DFT holds as they are. r²SCAN+rVV10 in our DFT code (PAW, 480 eV, dipole correction) relaxed up to 6 Å on each side of the interface, and the same atoms of each slab alone, for up to three pairs of endings. The values are those of the pair with the highest work of separation less the cost of its two cuts, which is the potential's less what the bare slabs gain in DFT. Band edges are those of the unstrained bulk crystals in HSE06, plus any spin–orbit shift, lined up by the atoms' potentials in each slab's middle, and followed to the interface along any field there. The spin–orbit shifts of Bi₂Te₃ are HSE06's own, on that build. They're how far the whole zone's edges move, against the mean potential, when the coupling is turned on. The spin–orbit shifts of AgInTe₂ are from r²SCAN in VASP.", "check_against_measurements": {"summary": "The valence offsets were compared with published measurements on 103 pairs, whatever face was measured, and the conduction offsets on 40, many of them derived from measured gaps. They were 0.91 and 0.93 eV off (root mean square). Half of the valence offsets were within 0.38 eV, but 19 missed by over 1 eV, and the worst by 3.9 eV. Sorted afterwards, those with a face that is said to be made neutral by a partly filled plane, or with a warning of a field, did no better than predicting no change, and those with a gap of over 6 eV were about 1.2 eV off. The work and the dipole are unchecked. About a fifth of the library was added after this comparison: most of its magnets, ordered alloys and semimetals, every crystal of over 24 atoms, and those with Pr, Nd or a noble gas.", "properties": {"valence offset": {"bar": "missed, with a mean error in a change of 0.92 eV, against a bar of 0.35 and 1.76 for predicting no change", "least_change_taken_as_resolved": "0.95 eV"}, "conduction offset": {"bar": "missed, with a mean error in a change of 0.70 eV, against a bar of 0.35 and 1.42 for predicting no change", "least_change_taken_as_resolved": "0.95 eV"}}}, "known_limit": "Our DFT code often warns that a k-mesh, which is shifted off Γ, lacks the crystal's symmetry. For 107 bulk crystals with that warning, the HSE06 gaps were within 0.1 eV of VASP's. Its effect on the slabs is untested.", "warnings": ["Nothing tests how far the two crystals would react in time, or whether this interface could be grown. Other faces, endings or oxygen contents can give very different values."], "caution": "Some of these results are doubtful; see the notes after them.", "substrate": {"formula": "AgInTe2", "space_group": "I-42d", "lattice_lengths_A": [6.496, 6.496, 12.691], "face": "(110)", "cells_in_the_ending": 1, "outer_planes_before_relaxing": "AgInTe₂, AgInTe₂ at 2.3 Å", "on_the_relaxed_bare_face": "each element's outermost atom lies at a depth of 0.0 Å for Te, 1.1 Å for In and 1.2 Å for Ag", "hse06_gap_eV": 0.8, "r2scan_rvv10_gap_without_spin_orbit_coupling_eV": 0.55, "spin_orbit_coupling_included": true, "bare_ionisation_energy_eV": 5.24, "bare_electron_affinity_eV": 4.44}, "film": {"formula": "Bi2Te3", "space_group": "R-3m", "lattice_lengths_A": [4.393, 4.393, 31.582], "face": "(0001)", "cells_in_the_ending": 1, "outer_planes_before_relaxing": "Te, Bi at 1.7 Å", "on_the_relaxed_bare_face": "each element's outermost atom lies at a depth of 0.0 Å for Te and 1.7 Å for Bi", "note": "The lattice lengths are the unstrained crystal's, and the bare levels the strained film's.", "hse06_gap_eV": 0.08, "r2scan_rvv10_gap_without_spin_orbit_coupling_eV": 0.72, "spin_orbit_coupling_included": true, "bare_ionisation_energy_eV": 5.31, "bare_electron_affinity_eV": 5.23}, "fit": "7 cells of Bi₂Te₃(0001) on 2 of AgInTe₂(110), with [10-10] along [1-11], in 116.6 Å² and 185 atoms; the film is strained by +4.3% and −4.5% in the plane and +0.5% along its normal", "values": {"valence_offset_eV": -0.05, "conduction_offset_eV": -0.77, "work_of_separation_J_per_m2": 0.19, "shortest_distance_across_A": 3.53, "interface_dipole_eV": 0.02, "alignment": "between types I and II, as the two valence edges are nearly level"}, "standard_errors": {}, "definitions": {"valence_offset_eV": "The film's valence edge less the substrate's.", "conduction_offset_eV": "The film's conduction edge less the substrate's.", "work_of_separation_J_per_m2": "The energy to part the interface into two relaxed slabs, with the film still strained.", "shortest_distance_across_A": "The shortest distance between an atom of the substrate and one of the film.", "interface_dipole_eV": "How far joining raises the film's levels against the substrate's, from where a common vacuum level puts them."}, "search": ["the learned potential PET-MAD, with D3's dispersion, relaxed 32 placings, and has a work of separation of 0.19 J/m² for this one", "AgInTe₂ ends, before relaxing and in one cell of its face, in AgInTe₂, AgInTe₂ at 2.3 Å", "Bi₂Te₃ ends, before relaxing and in one cell of its face, in Te, Bi at 1.7 Å"], "other_endings": [], "bonding": "shortest distance across 3.53 Å (Te–Te, the film's atom first); contacts within 1.17 times their covalent radii and 0.7 Å of both atoms' shortest: none", "structure": {"cell_A": [[7.834, 0.0, 0.0], [2.941, 14.884, 0.0], [0.0, 0.0, 67.2]], "symbols": "Te Ag In Te Te Ag In Te Te Ag In Te Te Ag In Te Te Ag In Te Te Ag In Te Te Ag In Te Te Ag In Te Te Ag In Te Te Ag In Te Te Ag In Te Te Ag In Te Te Ag In Te Te Ag In Te Te Ag In Te Te Ag In Te Te Ag In Te Te Ag In Te Te Ag In Te Te Ag In Te Te Bi Te Bi Te Te Bi Te Bi Te Te Bi Te Bi Te Te Bi Te Bi Te Te Bi Te Bi Te Te Bi Te Bi Te Te Bi Te Bi Te Te Bi Te Bi Te Te Bi Te Bi Te Te Bi Te Bi Te Te Bi Te Bi Te Te Bi Te Bi Te Te Bi Te Bi Te Te Bi Te Bi Te Te Bi Te Bi Te Te Bi Te Bi Te Te Bi Te Bi Te Te Bi Te Bi Te Te Bi Te Bi Te Te Bi Te Bi Te Te Bi Te Bi Te", "substrate_atoms": 80, "positions_from_the_learned_potential_A": [[3.86, 2.85, 7.47], [8.75, 7.6, 8.22], [6.21, 4.16, 8.17], [6.59, 6.55, 6.97], [2.86, 6.51, 9.81], [3.22, 14.59, 9.49], [2.59, 3.72, 9.8], [7.85, 2.61, 9.8], [6.66, 6.5, 12.03], [6.61, 3.72, 12.05], [3.92, 0.0, 12.05], [3.99, 2.81, 12.07], [7.91, 2.81, 14.32], [2.69, 3.72, 14.34], [0.0, 0.0, 14.34], [2.74, 6.5, 14.36], [3.97, 2.77, 16.62], [3.92, 0.0, 16.64], [6.61, 3.72, 16.64], [6.68, 6.53, 16.66], [2.77, 6.53, 18.92], [0.0, 0.0, 18.94], [2.69, 3.72, 18.94], [7.88, 2.77, 18.96], [6.66, 6.5, 21.22], [6.61, 3.72, 21.23], [3.92, 0.0, 21.23], [3.99, 2.81, 21.25], [7.91, 2.81, 23.51], [2.69, 3.72, 23.53], [0.0, 0.0, 23.53], [2.74, 6.5, 23.55], [3.89, 2.6, 25.8], [7.06, 14.57, 26.05], [6.46, 3.71, 25.75], [6.77, 6.5, 25.78], [2.74, 6.58, 28.59], [7.38, 0.25, 27.51], [2.28, 4.18, 27.41], [7.72, 2.94, 28.12], [9.25, 10.29, 7.47], [3.36, 0.16, 8.22], [3.77, 11.6, 8.17], [4.14, 13.99, 6.97], [8.25, 13.95, 9.81], [5.67, 7.15, 9.49], [7.97, 11.16, 9.8], [5.4, 10.05, 9.8], [4.21, 13.94, 12.03], [4.16, 11.16, 12.05], [9.3, 7.44, 12.05], [9.38, 10.25, 12.07], [5.46, 10.25, 14.32], [8.08, 11.16, 14.34], [5.39, 7.44, 14.34], [8.13, 13.94, 14.36], [9.35, 10.22, 16.62], [9.3, 7.44, 16.64], [4.16, 11.16, 16.64], [4.24, 13.97, 16.66], [8.15, 13.97, 18.92], [5.39, 7.44, 18.94], [8.08, 11.16, 18.94], [5.44, 10.22, 18.96], [4.21, 13.94, 21.22], [4.16, 11.16, 21.23], [9.3, 7.44, 21.23], [9.38, 10.25, 21.25], [5.46, 10.25, 23.51], [8.08, 11.16, 23.53], [5.39, 7.44, 23.53], [8.13, 13.94, 23.55], [9.36, 10.0, 25.75], [1.73, 7.09, 26.09], [4.08, 11.14, 25.8], [4.29, 13.95, 25.81], [8.09, 13.98, 28.52], [4.95, 7.66, 27.46], [7.75, 11.55, 27.39], [5.36, 10.35, 28.15], [3.76, 3.15, 60.23], [2.55, 0.96, 58.52], [1.04, 3.02, 56.46], [3.56, 2.91, 54.43], [2.36, 0.74, 52.71], [1.04, 3.02, 49.66], [7.67, 0.84, 47.94], [2.42, 0.81, 45.89], [0.95, 2.91, 43.85], [7.58, 0.74, 42.13], [2.49, 0.89, 39.08], [1.01, 2.97, 37.36], [3.53, 2.88, 35.32], [2.31, 0.65, 33.3], [0.85, 2.73, 31.63], [7.82, 1.03, 60.23], [9.54, 13.72, 58.52], [5.09, 0.89, 56.46], [7.62, 0.79, 54.43], [9.36, 13.5, 52.71], [5.1, 0.89, 49.66], [6.84, 13.6, 47.94], [9.42, 13.57, 45.89], [5.0, 0.79, 43.85], [6.74, 13.5, 42.13], [9.48, 13.65, 39.08], [5.06, 0.84, 37.36], [7.6, 0.72, 35.33], [9.33, 13.43, 33.21], [4.88, 0.69, 31.6], [3.2, 11.66, 60.23], [1.99, 9.47, 58.52], [8.31, 11.52, 56.46], [3.0, 11.42, 54.43], [9.63, 9.24, 52.71], [8.32, 11.52, 49.66], [7.12, 9.35, 47.94], [1.86, 9.32, 45.89], [8.22, 11.42, 43.85], [7.02, 9.24, 42.13], [1.93, 9.39, 39.08], [8.28, 11.47, 37.36], [2.98, 11.38, 35.29], [9.55, 9.16, 33.27], [8.1, 11.21, 31.52], [6.98, 13.78, 60.23], [5.77, 11.6, 58.52], [4.26, 13.65, 56.46], [6.78, 13.55, 54.43], [5.58, 11.37, 52.71], [4.26, 13.65, 49.66], [3.06, 11.47, 47.94], [5.64, 11.45, 45.89], [4.17, 13.55, 43.85], [2.97, 11.37, 42.13], [5.71, 11.52, 39.08], [4.23, 13.6, 37.36], [6.78, 13.48, 35.32], [5.51, 11.31, 33.21], [4.05, 13.4, 31.49], [3.48, 7.41, 60.23], [2.27, 5.22, 58.52], [8.59, 7.27, 56.46], [3.28, 7.17, 54.43], [2.08, 4.99, 52.71], [8.6, 7.27, 49.66], [7.39, 5.1, 47.94], [2.14, 5.07, 45.89], [8.5, 7.17, 43.85], [7.3, 4.99, 42.13], [2.21, 5.14, 39.08], [8.56, 7.22, 37.36], [3.24, 7.13, 35.35], [2.05, 4.95, 33.26], [8.3, 6.98, 31.56], [7.26, 9.53, 60.23], [6.05, 7.34, 58.52], [4.54, 9.39, 56.46], [7.06, 9.29, 54.43], [5.86, 7.12, 52.71], [4.54, 9.39, 49.66], [3.34, 7.22, 47.94], [5.92, 7.19, 45.89], [4.45, 9.29, 43.85], [3.24, 7.12, 42.13], [5.99, 7.27, 39.08], [4.5, 9.35, 37.36], [7.01, 9.27, 35.32], [5.8, 7.05, 33.29], [4.28, 9.07, 31.58], [7.54, 5.28, 60.23], [6.32, 3.09, 58.52], [4.81, 5.14, 56.46], [7.34, 5.04, 54.43], [6.13, 2.86, 52.71], [4.82, 5.14, 49.66], [3.62, 2.97, 47.94], [6.2, 2.94, 45.89], [4.73, 5.04, 43.85], [3.52, 2.86, 42.13], [6.26, 3.02, 39.08], [4.78, 5.1, 37.36], [7.34, 5.02, 35.35], [6.09, 2.83, 33.32], [4.63, 4.84, 31.56]], "relaxed_positions_A": [[3.86, 2.85, 7.47], [8.75, 7.6, 8.22], [6.21, 4.16, 8.17], [6.59, 6.55, 6.97], [2.86, 6.51, 9.81], [3.22, 14.59, 9.49], [2.59, 3.72, 9.8], [7.85, 2.61, 9.8], [6.66, 6.5, 12.03], [6.61, 3.72, 12.05], [3.92, 0.0, 12.05], [3.99, 2.81, 12.07], [7.91, 2.81, 14.32], [2.69, 3.72, 14.34], [0.0, 0.0, 14.34], [2.74, 6.5, 14.36], [3.97, 2.77, 16.62], [3.92, 0.0, 16.64], [6.61, 3.72, 16.64], [6.68, 6.53, 16.66], [2.77, 6.53, 18.92], [0.0, 0.0, 18.94], [2.69, 3.72, 18.94], [7.88, 2.77, 18.96], [6.66, 6.5, 21.22], [6.61, 3.72, 21.23], [3.92, 0.0, 21.23], [3.99, 2.81, 21.25], [7.91, 2.81, 23.51], [2.69, 3.72, 23.53], [0.0, 0.0, 23.53], [2.74, 6.5, 23.55], [3.89, 2.61, 25.78], [7.05, 14.63, 26.04], [6.48, 3.71, 25.76], [6.76, 6.51, 25.78], [2.74, 6.57, 28.56], [7.37, 0.24, 27.5], [2.3, 4.15, 27.45], [7.72, 2.92, 28.12], [9.25, 10.29, 7.47], [3.36, 0.16, 8.22], [3.77, 11.6, 8.17], [4.14, 13.99, 6.97], [8.25, 13.95, 9.81], [5.67, 7.15, 9.49], [7.97, 11.16, 9.8], [5.4, 10.05, 9.8], [4.21, 13.94, 12.03], [4.16, 11.16, 12.05], [9.3, 7.44, 12.05], [9.38, 10.25, 12.07], [5.46, 10.25, 14.32], [8.08, 11.16, 14.34], [5.39, 7.44, 14.34], [8.13, 13.94, 14.36], [9.35, 10.22, 16.62], [9.3, 7.44, 16.64], [4.16, 11.16, 16.64], [4.24, 13.97, 16.66], [8.15, 13.97, 18.92], [5.39, 7.44, 18.94], [8.08, 11.16, 18.94], [5.44, 10.22, 18.96], [4.21, 13.94, 21.22], [4.16, 11.16, 21.23], [9.3, 7.44, 21.23], [9.38, 10.25, 21.25], [5.46, 10.25, 23.51], [8.08, 11.16, 23.53], [5.39, 7.44, 23.53], [8.13, 13.94, 23.55], [9.37, 10.0, 25.73], [1.71, 7.14, 26.09], [4.1, 11.15, 25.81], [4.29, 13.96, 25.81], [8.07, 13.96, 28.49], [4.97, 7.66, 27.48], [7.78, 11.51, 27.41], [5.37, 10.32, 28.15], [3.75, 3.15, 60.25], [2.53, 0.96, 58.54], [1.02, 3.01, 56.47], [3.55, 2.91, 54.45], [2.35, 0.73, 52.73], [1.03, 3.01, 49.67], [7.66, 0.84, 47.96], [2.41, 0.81, 45.91], [0.94, 2.91, 43.87], [7.57, 0.73, 42.15], [2.48, 0.89, 39.1], [0.99, 2.97, 37.38], [3.53, 2.88, 35.33], [2.31, 0.66, 33.32], [0.86, 2.73, 31.64], [7.81, 1.02, 60.25], [9.53, 13.72, 58.54], [5.08, 0.89, 56.47], [7.6, 0.78, 54.45], [9.34, 13.49, 52.73], [5.09, 0.89, 49.67], [6.83, 13.6, 47.96], [9.41, 13.57, 45.91], [4.99, 0.78, 43.87], [6.73, 13.49, 42.15], [9.47, 13.64, 39.1], [5.05, 0.84, 37.38], [7.59, 0.72, 35.33], [9.32, 13.43, 33.23], [4.89, 0.69, 31.62], [3.19, 11.65, 60.25], [1.98, 9.47, 58.54], [8.3, 11.52, 56.47], [2.99, 11.42, 54.45], [9.62, 9.24, 52.73], [8.31, 11.52, 49.67], [7.1, 9.34, 47.96], [1.85, 9.32, 45.91], [8.21, 11.42, 43.87], [7.01, 9.24, 42.15], [1.92, 9.39, 39.1], [8.27, 11.47, 37.38], [2.98, 11.38, 35.3], [9.54, 9.17, 33.29], [8.1, 11.22, 31.53], [6.97, 13.78, 60.25], [5.75, 11.59, 58.54], [4.24, 13.64, 56.47], [6.77, 13.54, 54.45], [5.57, 11.37, 52.73], [4.25, 13.64, 49.67], [3.05, 11.47, 47.96], [5.63, 11.44, 45.91], [4.16, 13.54, 43.87], [2.95, 11.37, 42.15], [5.7, 11.52, 39.1], [4.21, 13.6, 37.38], [6.77, 13.48, 35.32], [5.5, 11.31, 33.24], [4.05, 13.39, 31.51], [3.47, 7.4, 60.25], [2.26, 5.21, 58.54], [8.58, 7.26, 56.47], [3.27, 7.16, 54.45], [2.07, 4.99, 52.73], [8.59, 7.26, 49.67], [7.38, 5.09, 47.96], [2.13, 5.06, 45.91], [8.49, 7.16, 43.87], [7.29, 4.99, 42.15], [2.2, 5.14, 39.1], [8.55, 7.22, 37.38], [3.24, 7.14, 35.36], [2.05, 4.95, 33.29], [8.31, 6.99, 31.58], [7.25, 9.53, 60.25], [6.03, 7.34, 58.54], [4.52, 9.39, 56.47], [7.05, 9.29, 54.45], [5.84, 7.11, 52.73], [4.53, 9.39, 49.67], [3.33, 7.22, 47.96], [5.91, 7.19, 45.91], [4.43, 9.29, 43.87], [3.23, 7.11, 42.15], [5.97, 7.26, 39.1], [4.49, 9.34, 37.38], [7.01, 9.26, 35.32], [5.8, 7.05, 33.3], [4.28, 9.08, 31.59], [7.53, 5.28, 60.25], [6.31, 3.09, 58.54], [4.8, 5.14, 56.47], [7.32, 5.04, 54.45], [6.12, 2.86, 52.73], [4.81, 5.14, 49.67], [3.61, 2.97, 47.96], [6.19, 2.94, 45.91], [4.71, 5.04, 43.87], [3.51, 2.86, 42.15], [6.25, 3.01, 39.1], [4.77, 5.09, 37.38], [7.33, 5.02, 35.36], [6.09, 2.83, 33.34], [4.62, 4.84, 31.58]], "largest_force_eV_per_A": 0.022}, "notes_on_the_results": {"warnings": ["Spin–orbit coupling may close or invert Bi₂Te₃'s gap, so its edges may be out by a few tenths of an eV.", "The comparison with measurements had no search of the whole zone, and took every spin–orbit shift from r²SCAN, so it doesn't test how the edges of Bi₂Te₃ are found here."]}, "run_times": ["structure search with the learned potential PET-MAD and D3 (185 atoms): 220 s on 16 vCPUs (AMD EPYC).", "r²SCAN+rVV10 potentials and edges of a bulk crystal in our DFT code, 2 runs (5 to 8 atoms): 6 to 7 s each on 16 vCPUs (AMD EPYC).", "HSE06 band edges of a bulk crystal in our DFT code, 2 runs (5 to 8 atoms): 10 to 16 s each on 16 vCPUs (AMD EPYC).", "r²SCAN+rVV10 relaxation of a slab in our DFT code, 3 runs (80 to 185 atoms): 198 to 998 s each on 16 vCPUs (Intel Xeon).", "r²SCAN+rVV10 single point of a slab in our DFT code (185 atoms): 296 s on 60 vCPUs (Intel Xeon).", "r²SCAN+rVV10 single point of a slab in our DFT code, 2 runs (80 to 105 atoms): 153 to 301 s each on 16 vCPUs (Intel Xeon).", "HSE06 band edges of AgInTe₂, at listed points and over the zone, in our DFT code (8 atoms): 22 s on 16 vCPUs (Intel Xeon).", "HSE06 band edges of Bi₂Te₃, at listed points and over the zone, in our DFT code (5 atoms): 14 s on 16 vCPUs (AMD EPYC).", "HSE06 band edges of Bi₂Te₃ over the zone, without and with spin–orbit coupling, each started from r²SCAN, in our DFT code (5 atoms): 174 s on 16 vCPUs (Intel Xeon)."]}